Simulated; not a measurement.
{"material": "Fd-3m Si(110) on P2₁/m Bi₂In₄S₉(100)", "family": "junctions of semiconductors and insulators", "design": {"substrate": "Bi2In4S9", "film": "Si", "fit": 1}, "method": "One abrupt interface between two stoichiometric slabs in vacuum, at 0 K, with the film strained to the substrate. Indices are on the axes of each space group's standard setting. Each crystal was relaxed beforehand in r²SCAN+rVV10 in VASP. The learned potential PET-MAD ranked its faces and endings, and with D3 chose the arrangement, and but for magnetic metals and some other magnets set the film's thinning and inner displacements and each slab's far face, which DFT holds as they are. r²SCAN+rVV10 in our DFT code (PAW, 480 eV, dipole correction) relaxed up to 6 Å on each side of the interface, and the same atoms of each slab alone, for up to three pairs of endings. The values are those of the pair with the highest work of separation less the cost of its two cuts, which is the potential's less what the bare slabs gain in DFT. Band edges are those of the unstrained bulk crystals in HSE06, plus any spin–orbit shift, lined up by the atoms' potentials in each slab's middle, and followed to the interface along any field there. The spin–orbit shifts of Bi₂In₄S₉ are HSE06's own, on that build. They're how far the whole zone's edges move, against the mean potential, when the coupling is turned on.", "check_against_measurements": {"summary": "The valence offsets were compared with published measurements on 103 pairs, whatever face was measured, and the conduction offsets on 40, many of them derived from measured gaps. They were 0.91 and 0.93 eV off (root mean square). Half of the valence offsets were within 0.38 eV, but 19 missed by over 1 eV, and the worst by 3.9 eV. Sorted afterwards, those with a face that is said to be made neutral by a partly filled plane, or with a warning of a field, did no better than predicting no change, and those with a gap of over 6 eV were about 1.2 eV off. The work and the dipole are unchecked. About a fifth of the library was added after this comparison: most of its magnets, ordered alloys and semimetals, every crystal of over 24 atoms, and those with Pr, Nd or a noble gas.", "properties": {"valence offset": {"bar": "missed, with a mean error in a change of 0.92 eV, against a bar of 0.35 and 1.76 for predicting no change", "least_change_taken_as_resolved": "0.95 eV"}, "conduction offset": {"bar": "missed, with a mean error in a change of 0.70 eV, against a bar of 0.35 and 1.42 for predicting no change", "least_change_taken_as_resolved": "0.95 eV"}}}, "known_limit": "Our DFT code often warns that a k-mesh, which is shifted off Γ, lacks the crystal's symmetry. For 107 bulk crystals with that warning, the HSE06 gaps were within 0.1 eV of VASP's. Its effect on the slabs is untested.", "warnings": ["Only those faces of Bi₂In₄S₉ that have small cells were tried, so it may have one of lower energy.", "Nothing tests how far the two crystals would react in time, or whether this interface could be grown. Other faces, endings or oxygen contents can give very different values."], "caution": "Some of these results are doubtful; see the notes after them.", "substrate": {"formula": "Bi2In4S9", "space_group": "P2_1/m", "lattice_lengths_A": [11.127, 3.925, 16.244], "face": "(100)", "cells_in_the_ending": 1, "outer_planes_before_relaxing": "S₂, In₂ at 1.4 Å, S at 2.4 Å, S at 2.9 Å (the cut goes through a plane of S₃, and leaves it partly filled, with S₂)", "on_the_relaxed_bare_face": "each element's outermost atom lies at a depth of 0.0 Å for S, 0.9 Å for In and 5.3 Å for Bi", "hse06_gap_eV": 2.17, "r2scan_rvv10_gap_without_spin_orbit_coupling_eV": 2.06, "spin_orbit_coupling_included": true, "bare_ionisation_energy_eV": 7.44, "bare_electron_affinity_eV": 5.26}, "film": {"formula": "Si", "space_group": "Fd-3m", "lattice_lengths_A": [5.431, 5.431, 5.431], "face": "(110)", "cells_in_the_ending": 1, "outer_planes_before_relaxing": "Si₂, Si₂ at 1.9 Å", "note": "The lattice lengths are the unstrained crystal's, and the bare levels the strained film's.", "hse06_gap_eV": 1.12, "r2scan_rvv10_gap_without_spin_orbit_coupling_eV": 0.72, "spin_orbit_coupling_included": false, "bare_ionisation_energy_eV": 5.57, "bare_electron_affinity_eV": 4.45}, "fit": "3 cells of Si(110) on 1 of Bi₂In₄S₉(100), with [1-10] along [010], in 63.8 Å² and 138 atoms; the film is strained by +2.2% and −0.3% in the plane and −0.2% along its normal", "values": {"valence_offset_eV": 2.0, "conduction_offset_eV": 0.94, "work_of_separation_J_per_m2": 0.96, "shortest_distance_across_A": 2.19, "interface_dipole_eV": 0.13, "alignment": "staggered (type II), with the lower conduction edge in Bi₂In₄S₉ and the higher valence edge in Si"}, "standard_errors": {}, "definitions": {"valence_offset_eV": "The film's valence edge less the substrate's.", "conduction_offset_eV": "The film's conduction edge less the substrate's.", "work_of_separation_J_per_m2": "The energy to part the interface into two relaxed slabs, with the film still strained.", "shortest_distance_across_A": "The shortest distance between an atom of the substrate and one of the film.", "interface_dipole_eV": "How far joining raises the film's levels against the substrate's, from where a common vacuum level puts them."}, "search": ["the learned potential PET-MAD, with D3's dispersion, relaxed 32 placings, and has a work of separation of 1.08 J/m² for this one", "Bi₂In₄S₉ ends, before relaxing and in one cell of its face, in S₂, In₂ at 1.4 Å, S at 2.4 Å, S at 2.9 Å (the cut goes through a plane of S₃, and leaves it partly filled, with S₂)", "Si ends, before relaxing and in one cell of its face, in Si₂, Si₂ at 1.9 Å", "the far face of Si, away from the interface, is capped with hydrogen, which the count of atoms includes"], "other_endings": [], "bonding": "shortest distance across 2.19 Å (Si–S, the film's atom first); contacts within 1.17 times their covalent radii and 0.7 Å of both atoms' shortest: Si–S 3.1 per nm² at 2.19–2.31 Å, Si–In 1.6 per nm² at 2.55 Å", "structure": {"cell_A": [[3.925, 0.0, 0.0], [0.0, 16.244, 0.0], [0.0, 0.0, 61.44]], "symbols": "S S In In S S S In S In Bi Bi S S S S S S Bi Bi In S In S S S S S In In In In S S S S S In S In Bi Bi S S S S S S Bi Bi In S In S S S In In S S Si Si Si Si Si Si Si Si Si Si Si Si Si Si Si Si Si Si Si Si Si Si Si Si H H Si Si Si Si Si Si Si Si Si Si Si Si Si Si Si Si Si Si Si Si Si Si Si Si H H Si Si Si Si Si Si Si Si Si Si Si Si Si Si Si Si Si Si Si Si Si Si Si Si H H", "substrate_atoms": 60, "positions_from_the_learned_potential_A": [[0.95, 9.26, 7.04], [2.93, 5.55, 6.7], [0.97, 4.95, 8.11], [2.91, 7.96, 7.67], [0.97, 2.6, 8.81], [0.97, 6.98, 9.55], [2.94, 15.95, 10.42], [2.93, 2.28, 10.45], [2.95, 4.43, 11.78], [0.99, 6.02, 11.86], [0.98, 10.2, 11.98], [0.98, 15.54, 12.23], [2.95, 7.96, 12.36], [2.94, 11.99, 12.31], [0.98, 1.85, 12.45], [2.94, 16.07, 14.42], [0.98, 5.82, 14.49], [0.98, 9.95, 14.55], [2.94, 2.41, 14.6], [2.94, 7.59, 14.94], [2.94, 11.81, 14.99], [0.98, 13.41, 15.1], [0.98, 15.57, 16.38], [0.98, 1.92, 16.41], [2.94, 11.23, 17.5], [0.98, 7.91, 17.56], [2.94, 4.73, 17.59], [2.94, 15.4, 18.02], [0.98, 3.85, 18.82], [0.98, 10.1, 18.9], [2.94, 6.98, 19.06], [2.94, 13.23, 19.14], [0.98, 1.67, 19.93], [0.98, 12.35, 20.37], [2.94, 9.16, 20.4], [0.98, 5.84, 20.45], [2.94, 15.15, 21.55], [2.94, 1.51, 21.57], [2.94, 3.66, 22.86], [0.98, 5.27, 22.97], [0.98, 9.49, 23.02], [0.98, 14.67, 23.36], [2.94, 7.13, 23.41], [2.94, 11.26, 23.46], [0.98, 1.01, 23.54], [2.93, 15.2, 25.51], [0.99, 5.04, 25.66], [0.99, 9.08, 25.63], [2.92, 1.6, 25.64], [2.95, 6.8, 25.97], [2.97, 10.89, 26.07], [1.03, 12.39, 26.87], [0.9, 15.01, 27.44], [0.95, 1.32, 27.47], [3.12, 9.89, 28.6], [2.84, 14.65, 29.04], [2.59, 8.46, 30.56], [2.52, 12.18, 29.34], [0.64, 12.55, 30.97], [0.64, 6.81, 30.44], [0.66, 1.79, 53.52], [2.62, 3.1, 53.52], [2.61, 15.31, 51.63], [0.65, 0.4, 51.63], [0.65, 1.77, 49.72], [2.61, 3.1, 49.72], [2.61, 15.3, 47.81], [0.65, 0.4, 47.82], [0.65, 1.77, 45.9], [2.61, 3.1, 45.9], [2.61, 15.3, 43.98], [0.65, 0.4, 43.98], [0.65, 1.77, 42.07], [2.61, 3.1, 42.07], [2.61, 15.3, 40.15], [0.65, 0.4, 40.15], [0.65, 1.77, 38.24], [2.61, 3.1, 38.24], [2.61, 15.32, 36.31], [0.65, 0.42, 36.3], [0.66, 1.87, 34.4], [2.62, 3.19, 34.34], [2.61, 15.25, 32.39], [0.65, 0.08, 32.94], [0.66, 0.93, 54.74], [2.62, 3.96, 54.74], [0.66, 12.62, 53.52], [2.62, 13.93, 53.52], [2.61, 9.9, 51.63], [0.65, 11.23, 51.63], [0.65, 12.6, 49.72], [2.61, 13.93, 49.72], [2.61, 9.89, 47.81], [0.65, 11.22, 47.82], [0.65, 12.6, 45.9], [2.61, 13.93, 45.9], [2.61, 9.89, 43.98], [0.65, 11.22, 43.98], [0.65, 12.6, 42.07], [2.61, 13.93, 42.07], [2.61, 9.89, 40.15], [0.65, 11.22, 40.15], [0.65, 12.6, 38.24], [2.61, 13.93, 38.24], [2.61, 9.88, 36.35], [0.65, 11.22, 36.34], [0.65, 12.63, 34.48], [2.61, 13.96, 34.38], [2.62, 9.91, 32.65], [0.66, 11.2, 32.65], [0.66, 11.75, 54.74], [2.62, 14.79, 54.74], [0.66, 7.2, 53.52], [2.62, 8.51, 53.52], [2.61, 4.48, 51.63], [0.65, 5.81, 51.63], [0.65, 7.19, 49.72], [2.61, 8.52, 49.72], [2.61, 4.47, 47.81], [0.65, 5.81, 47.82], [0.65, 7.18, 45.9], [2.61, 8.52, 45.9], [2.61, 4.47, 43.98], [0.65, 5.81, 43.98], [0.65, 7.18, 42.07], [2.61, 8.52, 42.07], [2.61, 4.47, 40.15], [0.65, 5.81, 40.15], [0.65, 7.18, 38.24], [2.61, 8.52, 38.24], [2.61, 4.47, 36.32], [0.65, 5.81, 36.3], [0.65, 7.16, 34.36], [2.62, 8.47, 34.47], [2.61, 4.46, 32.38], [0.65, 5.74, 32.42], [0.66, 6.34, 54.74], [2.62, 9.37, 54.74]], "relaxed_positions_A": [[0.95, 9.26, 7.04], [2.93, 5.55, 6.7], [0.97, 4.95, 8.11], [2.91, 7.96, 7.67], [0.97, 2.6, 8.81], [0.97, 6.98, 9.55], [2.94, 15.95, 10.42], [2.93, 2.28, 10.45], [2.95, 4.43, 11.78], [0.99, 6.02, 11.86], [0.98, 10.2, 11.98], [0.98, 15.54, 12.23], [2.95, 7.96, 12.36], [2.94, 11.99, 12.31], [0.98, 1.85, 12.45], [2.94, 16.07, 14.42], [0.98, 5.82, 14.49], [0.98, 9.95, 14.55], [2.94, 2.41, 14.6], [2.94, 7.59, 14.94], [2.94, 11.81, 14.99], [0.98, 13.41, 15.1], [0.98, 15.57, 16.38], [0.98, 1.92, 16.41], [2.94, 11.23, 17.5], [0.98, 7.91, 17.56], [2.94, 4.73, 17.59], [2.94, 15.4, 18.02], [0.98, 3.85, 18.82], [0.98, 10.1, 18.9], [2.94, 6.98, 19.06], [2.94, 13.23, 19.14], [0.98, 1.67, 19.93], [0.98, 12.35, 20.37], [2.94, 9.16, 20.4], [0.98, 5.84, 20.45], [2.94, 15.15, 21.55], [2.94, 1.51, 21.57], [2.94, 3.66, 22.86], [0.98, 5.27, 22.97], [0.98, 9.49, 23.02], [0.98, 14.67, 23.36], [2.94, 7.13, 23.41], [2.94, 11.26, 23.46], [0.98, 1.01, 23.54], [2.93, 15.21, 25.48], [0.99, 5.03, 25.65], [0.99, 9.06, 25.63], [2.92, 1.58, 25.68], [2.95, 6.8, 26.01], [2.95, 10.89, 26.11], [0.98, 12.42, 26.69], [0.88, 14.91, 27.43], [0.95, 1.25, 27.48], [3.07, 9.95, 28.6], [2.83, 14.63, 29.0], [2.6, 8.4, 30.59], [2.64, 12.18, 29.5], [0.7, 12.62, 31.03], [0.64, 6.8, 30.41], [0.67, 1.82, 53.56], [2.63, 3.13, 53.56], [2.63, 15.34, 51.67], [0.67, 0.43, 51.67], [0.66, 1.8, 49.76], [2.63, 3.13, 49.76], [2.62, 15.33, 47.85], [0.66, 0.42, 47.86], [0.66, 1.8, 45.94], [2.62, 3.13, 45.94], [2.62, 15.33, 44.02], [0.66, 0.42, 44.02], [0.66, 1.8, 42.11], [2.62, 3.13, 42.11], [2.62, 15.33, 40.19], [0.66, 0.42, 40.19], [0.66, 1.8, 38.27], [2.62, 3.13, 38.28], [2.62, 15.33, 36.34], [0.66, 0.45, 36.31], [0.66, 1.98, 34.44], [2.62, 3.29, 34.36], [2.62, 15.29, 32.53], [0.66, 0.15, 33.08], [0.67, 0.96, 54.78], [2.63, 3.99, 54.78], [0.67, 12.65, 53.56], [2.63, 13.96, 53.56], [2.63, 9.93, 51.67], [0.67, 11.26, 51.67], [0.66, 12.63, 49.76], [2.63, 13.96, 49.76], [2.62, 9.92, 47.85], [0.66, 11.25, 47.86], [0.66, 12.62, 45.94], [2.62, 13.96, 45.94], [2.62, 9.92, 44.02], [0.66, 11.25, 44.02], [0.66, 12.62, 42.11], [2.62, 13.96, 42.11], [2.62, 9.92, 40.19], [0.66, 11.25, 40.19], [0.66, 12.62, 38.27], [2.62, 13.96, 38.28], [2.62, 9.89, 36.38], [0.66, 11.22, 36.4], [0.66, 12.62, 34.54], [2.62, 13.94, 34.44], [2.63, 9.9, 32.65], [0.68, 11.2, 32.69], [0.67, 11.78, 54.78], [2.63, 14.82, 54.78], [0.67, 7.23, 53.56], [2.63, 8.54, 53.56], [2.63, 4.51, 51.67], [0.67, 5.84, 51.67], [0.66, 7.22, 49.76], [2.63, 8.55, 49.76], [2.62, 4.5, 47.85], [0.66, 5.84, 47.86], [0.66, 7.21, 45.94], [2.62, 8.55, 45.94], [2.62, 4.5, 44.02], [0.66, 5.84, 44.02], [0.66, 7.21, 42.11], [2.62, 8.55, 42.11], [2.62, 4.5, 40.19], [0.66, 5.84, 40.19], [0.66, 7.21, 38.27], [2.62, 8.55, 38.28], [2.62, 4.52, 36.36], [0.66, 5.85, 36.34], [0.66, 7.15, 34.35], [2.62, 8.48, 34.49], [2.62, 4.38, 32.27], [0.66, 5.7, 32.44], [0.67, 6.37, 54.78], [2.63, 9.4, 54.78]], "largest_force_eV_per_A": 0.059}, "notes_on_the_results": {"warnings": ["Bi₂In₄S₉'s bare levels, and so the dipole, are those of its partly filled plane, and may be far from a real surface's. So may the line-up, where the crystals hardly bond.", "Alone, the slab of Si has states deep in its gap, as a face that isn't fully reconstructed does. Its bare levels, the dipole and the work may therefore be far from a real surface's, and so may the line-up where the crystals hardly bond.", "The joined cell has rearranged, moving an atom of S in Bi₂In₄S₉ by 2.5 Å, and another search could end elsewhere.", "The comparison with measurements had no search of the whole zone, and took every spin–orbit shift from r²SCAN, so it doesn't test how the edges of Bi₂In₄S₉ are found here."]}, "run_times": ["structure search with the learned potential PET-MAD and D3 (138 atoms): 221 s on 16 vCPUs (Intel Xeon).", "r²SCAN+rVV10 potentials and edges of a bulk crystal in our DFT code, 2 runs (2 to 30 atoms): 5 to 28 s each on 16 vCPUs (AMD EPYC, Intel Xeon).", "HSE06 band edges of a bulk crystal in our DFT code (30 atoms): 12 s on 60 vCPUs (AMD EPYC).", "HSE06 band edges of a bulk crystal in our DFT code (2 atoms): 6 s on 16 vCPUs (Intel Xeon).", "r²SCAN+rVV10 relaxation of a slab in our DFT code, 3 runs (60 to 138 atoms): 59 to 369 s each on 16 vCPUs (AMD EPYC, Intel Xeon).", "r²SCAN+rVV10 single point of a slab in our DFT code, 3 runs (60 to 138 atoms): 45 to 176 s each on 16 vCPUs (AMD EPYC, Intel Xeon).", "HSE06 band edges of Bi₂In₄S₉, at listed points and over the zone, in our DFT code (30 atoms): 33 s on 16 vCPUs (AMD EPYC).", "HSE06 band edges of Bi₂In₄S₉ over the zone, without and with spin–orbit coupling, each started from r²SCAN, in our DFT code (30 atoms): 1,197 s on 16 vCPUs (Intel Xeon).", "HSE06 band edges of Si, at listed points and over the zone, in our DFT code (2 atoms): 7 s on 16 vCPUs (AMD EPYC)."]}